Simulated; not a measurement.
{"material": "P6₃/mmc Ti₂AlC(0001) on F-43m GaP(110)", "family": "metals on semiconductors and insulators", "design": {"substrate": "GaP", "film": "Ti2AlC", "fit": 1}, "method": "One abrupt interface between two stoichiometric slabs in vacuum, at 0 K, with the film strained to the substrate. Each crystal was relaxed beforehand in r²SCAN+rVV10 in VASP. The learned potential PET-MAD ranked its faces and endings, and with D3 chose the arrangement, and but for a ferromagnet set the film's thinning and inner displacements and each slab's far face, which DFT holds as they are. r²SCAN+rVV10 in our DFT code (PAW, 480 eV, dipole correction) relaxed up to 6 Å on each side of the interface, and the same atoms of each slab alone, for up to three pairs of endings. The values are those of the pair with the highest work of separation less what its two cuts cost in the potential. Band edges are those of the unstrained bulk crystals in HSE06, plus any spin–orbit shift from r²SCAN in VASP, lined up by the atoms' potentials in each slab's middle, and followed to the interface along any field there.", "check_against_measurements": {"summary": "The barriers were compared with published measurements on 249 pairs, whatever face was measured and with a pair's two barriers related by its measured gap, and were 0.45 eV off for electrons and 0.53 for holes (root mean square), with the largest misses on wide gaps. Their differences between two substrates under one metal beat predicting none, though for electrons only narrowly without the gaps of over 5 eV, but those between two metals on one substrate didn't: they were 0.44 eV off against 0.38, though 70% of those measured at 0.2 eV or more had the right sign. The works were compared with those of 62 pairs, mostly from liquid drops on ceramics or glass and then raised by 28% (the median by which the solid metals' calculated surface energies exceed their liquids' measured surface tensions), and were 0.76 J/m² too high on average, most of all on nitrides, SiC and diamond, and their differences were worse than predicting none (1.04 against 0.54 J/m²). The dipole is unchecked. Where two metals' barriers were calculated to differ by 0.65 eV or more, the measured difference was typically a third of that, so a ranking of metals is the calculation's, and may not hold in real contacts. The 25 electron barriers that were calculated at 0.6 eV or less, with 1.5 eV or more for holes, were 0.5 eV too low on average. About a fifth of the library was added after this comparison: most of its magnets, ordered alloys and semimetals, every crystal of over 24 atoms, and those with Pr, Nd or a noble gas. Eleven electron barriers with those metals, seven of them Cr's, were then 0.77 eV off, or 0.43 without Cr on BN, which was 2.2 eV too low. Three more were stopped unfinished.", "properties": {"electron barrier": {"bar": "missed, with an error in a change of substrate of 0.63 eV, against a bar of 0.40 and 1.31 for predicting no change", "least_change_taken_as_resolved": "0.65 eV"}, "hole barrier": {"bar": "missed, with an error in a change of substrate of 0.80 eV, against a bar of 0.40 and 1.71 for predicting no change", "least_change_taken_as_resolved": "0.8 eV"}}, "failed": {"a barrier's change between two metals on one substrate": "an error of 0.44 eV, against a bar of 0.40 and 0.38 for predicting no change", "work of separation": "an error in a change of 1.04 J/m², against a bar of 0.45 and 0.54 for predicting no change"}}, "warnings": ["Nothing tests whether the two crystals would react, or whether this interface could be grown. Other faces, endings or oxygen contents can give very different values."], "substrate": {"formula": "GaP", "space_group": "F-43m", "lattice_lengths_A": [5.434, 5.434, 5.434], "face": "(110)", "cells_in_the_ending": 1, "outer_planes_before_relaxing": "GaP, GaP at 1.9 Å", "hse06_gap_eV": 2.21, "spin_orbit_coupling_included": true, "bare_ionisation_energy_eV": 5.75, "bare_electron_affinity_eV": 3.53}, "film": {"formula": "Ti2AlC", "space_group": "P6_3/mmc", "lattice_lengths_A": [3.052, 3.052, 13.682], "face": "(0001)", "cells_in_the_ending": 1, "outer_planes_before_relaxing": "Ti, C at 1.1 Å, Ti at 2.3 Å", "bare_work_function_eV": 4.79}, "fit": "10 cells of Ti₂AlC(0001) on 4 of GaP(110), with [1-100] along [001], in 83.5 Å² and 160 atoms; the film is strained by +2.8% and +0.7% in the plane and −0.8% along its normal", "values": {"electron_barrier_eV": 1.06, "hole_barrier_eV": 1.15, "work_of_separation_J_per_m2": 3.44, "shortest_distance_across_A": 2.43, "interface_dipole_eV": 0.2}, "standard_errors": {}, "definitions": {"electron_barrier_eV": "The substrate's conduction edge less the Fermi level.", "hole_barrier_eV": "The Fermi level less the substrate's valence edge.", "work_of_separation_J_per_m2": "The energy to part the interface into two relaxed slabs, with the film still strained.", "shortest_distance_across_A": "The shortest distance between an atom of the substrate and one of the film.", "interface_dipole_eV": "How far joining raises the film's levels against the substrate's, from where a common vacuum level puts them."}, "search": ["the learned potential PET-MAD, with D3's dispersion, relaxed 32 placings of 2 pairs of endings, and has a work of separation of 3.51 J/m² for this one", "GaP ends, before relaxing and in one cell of its face, in GaP, GaP at 1.9 Å", "Ti₂AlC ends, before relaxing and in one cell of its face, in Ti, C at 1.1 Å, Ti at 2.3 Å"], "other_endings": [], "bonding": "shortest distance across 2.43 Å (Ti–P, the film's atom first); contacts within 1.17 times their covalent radii and 0.7 Å of both atoms' shortest: Ti–P 14.4 per nm² at 2.43–2.86 Å, Ti–Ga 9.6 per nm² at 2.50–2.94 Å", "structure": {"cell_A": [[0.0, 5.434, 0.0], [-15.371, 0.0, 0.0], [0.0, 0.0, 44.8]], "symbols": "Ga P Ga P Ga P Ga P Ga P Ga P Ga P Ga P Ga P Ga P Ga P Ga P Ga P Ga P Ga P Ga P Ga P Ga P Ga P Ga P Ga P Ga P Ga P Ga P Ga P Ga P Ga P Ga P Ga P Ga P Ga P Ga P Ga P Ga P Ga P Ga P Ga P Ga P Ga P Ga P Al Ti C Ti Al Ti C Ti Al Ti C Ti Al Ti C Ti Al Ti C Ti Al Ti C Ti Al Ti C Ti Al Ti C Ti Al Ti C Ti Al Ti C Ti Al Ti C Ti Al Ti C Ti Al Ti C Ti Al Ti C Ti Al Ti C Ti Al Ti C Ti Al Ti C Ti Al Ti C Ti Al Ti C Ti Al Ti C Ti", "substrate_atoms": 80, "positions_from_the_learned_potential_A": [[-9.61, 2.34, 7.57], [-11.53, 1.2, 6.97], [-11.53, 0.0, 9.02], [-9.61, 4.08, 9.11], [-9.61, 2.7, 11.04], [-11.53, 1.34, 11.0], [-11.53, 0.0, 12.93], [-9.61, 4.08, 12.93], [-9.61, 2.72, 14.86], [-11.53, 1.36, 14.86], [-11.53, 0.0, 16.78], [-9.61, 4.08, 16.78], [-9.61, 2.72, 18.7], [-11.53, 1.36, 18.7], [-11.53, 5.42, 20.55], [-9.62, 4.08, 20.62], [-9.65, 2.75, 22.55], [-11.56, 1.4, 22.4], [-11.61, 0.38, 24.42], [-9.93, 3.9, 24.62], [-5.77, 2.34, 7.57], [-7.69, 1.2, 6.97], [-7.69, 0.0, 9.02], [-5.77, 4.08, 9.11], [-5.76, 2.7, 11.04], [-7.69, 1.34, 11.0], [-7.69, 0.0, 12.93], [-5.76, 4.08, 12.93], [-5.76, 2.72, 14.86], [-7.69, 1.36, 14.86], [-7.69, 0.0, 16.78], [-5.76, 4.08, 16.78], [-5.76, 2.72, 18.7], [-7.69, 1.36, 18.7], [-7.7, 5.4, 20.59], [-5.76, 4.04, 20.72], [-5.76, 2.58, 22.61], [-7.77, 1.33, 22.49], [-8.08, 0.39, 24.58], [-5.76, 2.95, 24.91], [-1.93, 2.34, 7.57], [-3.85, 1.2, 6.97], [-3.84, 0.0, 9.02], [-1.92, 4.08, 9.11], [-1.92, 2.7, 11.04], [-3.84, 1.34, 11.0], [-3.84, 0.0, 12.93], [-1.92, 4.08, 12.93], [-1.92, 2.72, 14.86], [-3.84, 1.36, 14.86], [-3.84, 0.0, 16.78], [-1.92, 4.08, 16.78], [-1.92, 2.72, 18.7], [-3.84, 1.36, 18.7], [-3.83, 5.4, 20.59], [-1.91, 4.08, 20.62], [-1.87, 2.76, 22.55], [-3.76, 1.33, 22.49], [-3.43, 0.4, 24.58], [-1.59, 3.91, 24.62], [-13.46, 2.34, 7.57], [-0.01, 1.2, 6.97], [-0.0, 0.0, 9.02], [-13.45, 4.08, 9.11], [-13.45, 2.7, 11.04], [-0.0, 1.34, 11.0], [0.0, 0.0, 12.93], [-13.45, 4.08, 12.93], [-13.45, 2.72, 14.86], [0.0, 1.36, 14.86], [0.0, 0.0, 16.78], [-13.45, 4.08, 16.78], [-13.45, 2.72, 18.7], [0.0, 1.36, 18.7], [-15.36, 5.42, 20.56], [-13.45, 4.09, 20.61], [-13.45, 2.79, 22.55], [-15.33, 1.41, 22.4], [-15.26, 0.39, 24.42], [-13.45, 3.96, 24.62], [-11.91, 0.97, 37.83], [-13.45, 1.88, 35.61], [-11.91, 2.79, 34.47], [-11.91, 0.98, 33.33], [-13.45, 1.89, 31.1], [-11.92, 0.97, 28.81], [-11.9, 2.76, 27.66], [-13.45, 1.9, 26.5], [-14.98, 0.97, 37.83], [-1.15, 1.88, 35.61], [-14.99, 2.79, 34.47], [-14.99, 0.98, 33.33], [-1.16, 1.89, 31.1], [-14.98, 0.97, 28.81], [-15.0, 2.76, 27.66], [-1.21, 1.92, 26.55], [-13.45, 3.68, 37.83], [-14.99, 4.6, 35.61], [-13.45, 0.07, 34.47], [-13.45, 3.7, 33.33], [-14.99, 4.61, 31.1], [-13.45, 3.68, 28.81], [-13.45, 0.06, 27.65], [-15.02, 4.54, 26.55], [-2.69, 0.97, 37.83], [-4.23, 1.88, 35.61], [-2.69, 2.79, 34.47], [-2.69, 0.98, 33.33], [-4.23, 1.89, 31.1], [-2.68, 0.99, 28.89], [-2.7, 2.79, 27.75], [-4.26, 1.88, 26.65], [-1.15, 3.68, 37.83], [-2.69, 4.6, 35.61], [-1.15, 0.07, 34.47], [-1.15, 3.7, 33.33], [-2.69, 4.61, 31.1], [-1.14, 3.69, 28.86], [-1.16, 0.08, 27.71], [-2.72, 4.61, 26.69], [-5.76, 0.97, 37.83], [-7.3, 1.88, 35.61], [-5.77, 2.79, 34.47], [-5.77, 0.98, 33.33], [-7.3, 1.89, 31.1], [-5.76, 0.99, 28.92], [-5.76, 2.81, 27.84], [-7.26, 1.88, 26.65], [-4.22, 3.68, 37.83], [-5.77, 4.6, 35.61], [-4.23, 0.07, 34.47], [-4.23, 3.7, 33.33], [-5.77, 4.61, 31.1], [-4.22, 3.7, 28.91], [-4.24, 0.08, 27.81], [-5.77, 4.62, 26.64], [-8.84, 0.97, 37.83], [-10.38, 1.88, 35.61], [-8.84, 2.79, 34.47], [-8.84, 0.98, 33.33], [-10.38, 1.89, 31.1], [-8.85, 0.99, 28.89], [-8.82, 2.79, 27.75], [-10.32, 1.92, 26.55], [-7.3, 3.68, 37.83], [-8.84, 4.6, 35.61], [-7.3, 0.07, 34.47], [-7.3, 3.7, 33.33], [-8.84, 4.61, 31.1], [-7.31, 3.7, 28.91], [-7.29, 0.08, 27.81], [-8.81, 4.61, 26.69], [-10.37, 3.68, 37.83], [-11.91, 4.6, 35.61], [-10.38, 0.07, 34.47], [-10.38, 3.7, 33.33], [-11.92, 4.61, 31.1], [-10.39, 3.69, 28.86], [-10.37, 0.08, 27.71], [-11.88, 4.54, 26.56]], "relaxed_positions_A": [[-9.61, 2.34, 7.57], [-11.53, 1.2, 6.97], [-11.53, 0.0, 9.02], [-9.61, 4.08, 9.11], [-9.61, 2.7, 11.04], [-11.53, 1.34, 11.0], [-11.53, 0.0, 12.93], [-9.61, 4.08, 12.93], [-9.61, 2.72, 14.86], [-11.53, 1.36, 14.86], [-11.53, 0.0, 16.78], [-9.61, 4.08, 16.78], [-9.61, 2.72, 18.7], [-11.53, 1.36, 18.7], [-11.54, 5.42, 20.57], [-9.62, 4.07, 20.62], [-9.64, 2.75, 22.57], [-11.56, 1.4, 22.42], [-11.58, 0.38, 24.46], [-9.9, 3.82, 24.69], [-5.77, 2.34, 7.57], [-7.69, 1.2, 6.97], [-7.69, 0.0, 9.02], [-5.77, 4.08, 9.11], [-5.76, 2.7, 11.04], [-7.69, 1.34, 11.0], [-7.69, 0.0, 12.93], [-5.76, 4.08, 12.93], [-5.76, 2.72, 14.86], [-7.69, 1.36, 14.86], [-7.69, 0.0, 16.78], [-5.76, 4.08, 16.78], [-5.76, 2.72, 18.7], [-7.69, 1.36, 18.7], [-7.69, 5.4, 20.6], [-5.76, 4.03, 20.7], [-5.76, 2.59, 22.63], [-7.76, 1.32, 22.49], [-7.95, 0.34, 24.59], [-5.76, 3.0, 24.92], [-1.93, 2.34, 7.57], [-3.85, 1.2, 6.97], [-3.84, 0.0, 9.02], [-1.92, 4.08, 9.11], [-1.92, 2.7, 11.04], [-3.84, 1.34, 11.0], [-3.84, 0.0, 12.93], [-1.92, 4.08, 12.93], [-1.92, 2.72, 14.86], [-3.84, 1.36, 14.86], [-3.84, 0.0, 16.78], [-1.92, 4.08, 16.78], [-1.92, 2.72, 18.7], [-3.84, 1.36, 18.7], [-3.83, 5.4, 20.6], [-1.9, 4.07, 20.62], [-1.88, 2.75, 22.57], [-3.77, 1.32, 22.49], [-3.57, 0.34, 24.59], [-1.63, 3.82, 24.69], [-13.46, 2.34, 7.57], [-0.01, 1.2, 6.97], [-0.0, 0.0, 9.02], [-13.45, 4.08, 9.11], [-13.45, 2.7, 11.04], [-0.0, 1.34, 11.0], [0.0, 0.0, 12.93], [-13.45, 4.08, 12.93], [-13.45, 2.72, 14.86], [0.0, 1.36, 14.86], [0.0, 0.0, 16.78], [-13.45, 4.08, 16.78], [-13.45, 2.72, 18.7], [0.0, 1.36, 18.7], [-15.36, 5.42, 20.57], [-13.45, 4.09, 20.62], [-13.45, 2.8, 22.59], [-15.34, 1.4, 22.42], [-15.31, 0.38, 24.46], [-13.45, 3.93, 24.68], [-11.91, 1.01, 37.89], [-13.45, 1.92, 35.68], [-11.91, 2.83, 34.53], [-11.91, 1.02, 33.39], [-13.45, 1.93, 31.16], [-11.92, 0.99, 28.85], [-11.9, 2.78, 27.71], [-13.45, 1.92, 26.56], [-14.98, 1.01, 37.89], [-1.15, 1.92, 35.68], [-14.99, 2.83, 34.53], [-14.99, 1.02, 33.39], [-1.15, 1.93, 31.16], [-14.98, 0.99, 28.85], [-15.0, 2.78, 27.71], [-1.2, 1.94, 26.61], [-13.44, 3.72, 37.89], [-14.99, 4.64, 35.68], [-13.45, 0.11, 34.53], [-13.45, 3.74, 33.39], [-14.99, 4.65, 31.16], [-13.45, 3.71, 28.86], [-13.45, 0.09, 27.69], [-15.02, 4.57, 26.6], [-2.68, 1.01, 37.89], [-4.23, 1.92, 35.68], [-2.69, 2.83, 34.53], [-2.69, 1.02, 33.39], [-4.23, 1.93, 31.16], [-2.67, 1.02, 28.93], [-2.7, 2.83, 27.78], [-4.26, 1.91, 26.7], [-1.15, 3.72, 37.89], [-2.69, 4.64, 35.68], [-1.15, 0.11, 34.53], [-1.15, 3.74, 33.39], [-2.69, 4.65, 31.16], [-1.14, 3.72, 28.9], [-1.16, 0.1, 27.75], [-2.72, 4.65, 26.72], [-5.76, 1.01, 37.89], [-7.3, 1.92, 35.68], [-5.76, 2.83, 34.53], [-5.76, 1.02, 33.39], [-7.3, 1.93, 31.16], [-5.76, 1.02, 28.96], [-5.76, 2.84, 27.86], [-7.27, 1.91, 26.7], [-4.22, 3.72, 37.89], [-5.76, 4.64, 35.68], [-4.23, 0.11, 34.53], [-4.23, 3.74, 33.39], [-5.76, 4.65, 31.16], [-4.22, 3.73, 28.95], [-4.24, 0.12, 27.86], [-5.76, 4.66, 26.7], [-8.83, 1.01, 37.89], [-10.38, 1.92, 35.68], [-8.84, 2.83, 34.53], [-8.84, 1.02, 33.39], [-10.38, 1.93, 31.16], [-8.85, 1.02, 28.93], [-8.83, 2.83, 27.78], [-10.32, 1.94, 26.61], [-7.3, 3.72, 37.89], [-8.84, 4.64, 35.68], [-7.3, 0.11, 34.53], [-7.3, 3.74, 33.39], [-8.84, 4.65, 31.16], [-7.31, 3.73, 28.95], [-7.29, 0.12, 27.86], [-8.81, 4.66, 26.72], [-10.37, 3.72, 37.89], [-11.91, 4.64, 35.68], [-10.38, 0.11, 34.53], [-10.38, 3.74, 33.39], [-11.91, 4.65, 31.16], [-10.39, 3.72, 28.9], [-10.37, 0.1, 27.75], [-11.88, 4.57, 26.6]], "largest_force_eV_per_A": 0.023}, "notes_on_the_results": {"known_limit": "The crystals have begun to react or mix, which the values include, where atoms have lost at least half of their shortest bonds to their own crystal and are bonded to the other: 1 P of GaP (from Ga to Ti). Against measurements of liquid metals on crystals with a gap, this method's works of separation did worse than predicting no change. They are those of ideal, clean faces, and can be many times the measured ones, above all on diamond, SiC and nitrides. Our DFT code often warns that a k-mesh, which is shifted off Γ, lacks the crystal's symmetry. For 107 bulk crystals with that warning, the HSE06 gaps were within 0.1 eV of VASP's. Its effect on the slabs is untested."}, "run_times": ["structure search with the learned potential PET-MAD and D3 (160 atoms): 302 s on 16 vCPUs (AMD EPYC).", "r²SCAN+rVV10 potentials and edges of a bulk crystal in our DFT code (2 atoms): 3 s on 16 vCPUs (AMD EPYC).", "HSE06 band edges of a bulk crystal in our DFT code (2 atoms): 8 s on 16 vCPUs (Intel Xeon).", "r²SCAN+rVV10 relaxation of a slab in our DFT code, 3 runs (80 to 160 atoms): 100 to 598 s each on 16 vCPUs (AMD EPYC, Intel Xeon).", "r²SCAN+rVV10 single point of a slab in our DFT code, 3 runs (80 to 160 atoms): 51 to 199 s each on 16 vCPUs (AMD EPYC)."]}